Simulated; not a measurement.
{"formula": "Ca(AsF6)F", "space_group": "P-1", "property": "effective masses", "method": {"name": "r²SCAN without spin–orbit coupling or phonons, as the bare bands' conductivity masses, averaged over each edge's carriers at 300 K", "program": "The DFT code and BoltzTraP2 26.3.1", "known_error": "We have no test on bands as narrow as its holes', whose masses depend strongly on the functional, and whose real carriers often hop as small polarons, while in our tests the electrons' masses of 12 semiconductors were 8% off HSE06's."}, "notes": ["A carrier's mass is the harmonic mean over directions.", "The distance to the next band is the least at one k-point, among the states within 0.1 eV of the edge.", "A density-of-states mass gives the effective density of states at 300 K, and can lie under the conductivity mass where a band isn't parabolic.", "Values are capped at 50 mₑ. A heavier mass is only rough, and the interpolation's noise can make it far too light.", "Coordinates of k are in the reciprocal axes of the conventional cell.", "The remaining notes are on the crystal's structure and ground state.", "The gap of a halide in r²SCAN is typically 25 to 35% too narrow, by our tests."], "values": {"electron_mass_mₑ": 1.1, "electron_masses_by_direction_mₑ": {"at 10° from [011]": 0.95, "at 6° from [11−1]": 1.1, "at 22° from the normal to the bc plane": 1.2}, "electron_density_of_states_mass_mₑ": 1.0, "effective_density_of_conduction_states_at_300_K_per_cm3": 2.7e+19, "conduction_bottom_at": "Γ", "distance_to_the_next_conduction_band_eV": 0.76, "hole_mass_mₑ": 26, "hole_masses_by_direction_mₑ": {"along a": 8.7, "at 18° from b": "over 50", "at 14° from the normal to the ab plane": "over 50"}, "hole_density_of_states_mass_mₑ": 23, "effective_density_of_valence_states_at_300_K_per_cm3": 2.7e+21, "valence_top_at": "zone-boundary point k = (0, 0.5, 0.5)", "distance_to_the_next_valence_band_eV": 0.06}, "structure": {"cell": {"a": 4.507, "b": 7.399, "c": 7.159, "alpha": 75.01, "beta": 85.72, "gamma": 78.1}, "sites": [["Ca", "2i", 0.2203, 0.1572, 0.3344], ["As", "2i", 0.3224, 0.3141, 0.8113], ["F", "2i", 0.057, 0.1927, 0.9435], ["F", "2i", 0.0772, 0.5324, 0.8036], ["F", "2i", 0.1729, 0.3059, 0.5955], ["F", "2i", 0.2663, 0.9025, 0.593], ["F", "2i", 0.4119, 0.5635, 0.3111], ["F", "2i", 0.4314, 0.9023, 0.1898], ["F", "2i", 0.4622, 0.3114, 0.0337]], "relaxed_in": "r²SCAN", "starting_structure": "a guess, made by putting other elements into another crystal's structure, and relaxing or resizing it with learned potentials"}, "ground_state": {"method": "r²SCAN", "program": "dft", "energy_above_hull_meV_per_atom": 4, "magnetic_order": "none"}, "notes_on_the_results": {"notes": ["The valence band comes within 0.02 eV of its top at Γ too.", "Holes, whose edge lies at the zone-boundary point k = (0, 0.5, 0.5): 8.71 mₑ along a, 2200 at 18° from b and 2700 at 14° from the normal to the ab plane, with a harmonic mean of 25.9. Their band comes within 0.02 eV of that edge at Γ, where the gap counts as direct. Their density-of-states mass, with all bands and valleys, is 22.9 mₑ. At the edge's own wavevector, the next band lies 0.07 eV lower. Among the states within 0.1 eV of the edge, that vertical distance falls to about 0.06 eV."]}, "run_times": {"this_property": ["r²SCAN single point with band energies, 5 runs (18 atoms, 45 k-points): from 11 s (bands at 270 k-points) to 16 s (bands at 320 k-points) on 16 vCPUs (AMD EPYC), summing to 65 s.", "r²SCAN single point with band energies (18 atoms, 45 k-points, bands at 1 k-point): 11 s on 4 vCPUs (AMD EPYC).", "BoltzTraP2, band interpolation and Boltzmann transport (18 atoms, 5 bands, 650 irreducible k-points): 9 s on 4 vCPUs (AMD EPYC).", "Together these used 19 vCPU-minutes."]}}